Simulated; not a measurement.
{"material": "Fdd2 Sr₃As₄(110) on F-43m ZnTe(100)", "family": "junctions of semiconductors and insulators", "design": {"substrate": "ZnTe", "film": "Sr3As4", "fit": 1}, "method": "One abrupt interface between two stoichiometric slabs in vacuum, at 0 K, with the film strained to the substrate. Indices are on the axes of each space group's standard setting. Each crystal was relaxed beforehand in r²SCAN+rVV10 in VASP. The learned potential PET-MAD ranked its faces and endings, and with D3 chose the arrangement, and but for magnetic metals and some other magnets set the film's thinning and inner displacements and each slab's far face, which DFT holds as they are. r²SCAN+rVV10 in our DFT code (PAW, 480 eV, dipole correction) relaxed up to 6 Å on each side of the interface, and the same atoms of each slab alone, for up to three pairs of endings. The values are those of the pair with the highest work of separation less the cost of its two cuts, which is the potential's less what the bare slabs gain in DFT. Band edges are those of the unstrained bulk crystals in HSE06, plus any spin–orbit shift from r²SCAN in VASP, lined up by the atoms' potentials in each slab's middle, and followed to the interface along any field there.", "check_against_measurements": {"summary": "The valence offsets were compared with published measurements on 103 pairs, whatever face was measured, and the conduction offsets on 40, many of them derived from measured gaps. They were 0.91 and 0.93 eV off (root mean square). Half of the valence offsets were within 0.38 eV, but 19 missed by over 1 eV, and the worst by 3.9 eV. Sorted afterwards, those with a face that is said to be made neutral by a partly filled plane, or with a warning of a field, did no better than predicting no change, and those with a gap of over 6 eV were about 1.2 eV off. The work and the dipole are unchecked. About a fifth of the library was added after this comparison: most of its magnets, ordered alloys and semimetals, every crystal of over 24 atoms, and those with Pr, Nd or a noble gas.", "properties": {"valence offset": {"bar": "missed, with a mean error in a change of 0.92 eV, against a bar of 0.35 and 1.76 for predicting no change", "least_change_taken_as_resolved": "0.95 eV"}, "conduction offset": {"bar": "missed, with a mean error in a change of 0.70 eV, against a bar of 0.35 and 1.42 for predicting no change", "least_change_taken_as_resolved": "0.95 eV"}}}, "known_limit": "Our DFT code often warns that a k-mesh, which is shifted off Γ, lacks the crystal's symmetry. For 107 bulk crystals with that warning, the HSE06 gaps were within 0.1 eV of VASP's. Its effect on the slabs is untested.", "warnings": ["Nothing tests how far the two crystals would react in time, or whether this interface could be grown. Other faces, endings or oxygen contents can give very different values."], "caution": "Some of these results are doubtful; see the notes after them.", "substrate": {"formula": "ZnTe", "space_group": "F-43m", "lattice_lengths_A": [6.085, 6.085, 6.085], "face": "(100)", "cells_in_the_ending": 2, "outer_planes_before_relaxing": "Zn, Te₂ at 1.5 Å", "on_the_relaxed_bare_face": "each element's outermost atom lies at a depth of 0.0 Å for Zn and 0.0 Å for Te", "hse06_gap_eV": 2.03, "r2scan_rvv10_gap_without_spin_orbit_coupling_eV": 1.83, "spin_orbit_coupling_included": true, "bare_ionisation_energy_eV": 5.19, "bare_electron_affinity_eV": 3.15}, "film": {"formula": "Sr3As4", "space_group": "Fdd2", "lattice_lengths_A": [14.872, 17.891, 5.984], "face": "(110)", "cells_in_the_ending": 1, "outer_planes_before_relaxing": "As, Sr₂ at 0.9 Å, As₃ at 1.8 Å, Sr₂ at 2.8 Å (the cut goes through a plane of As₂, and leaves it partly filled, with As)", "on_the_relaxed_bare_face": "each element's outermost atom lies at a depth of 0.0 Å for As and 0.8 Å for Sr", "note": "The lattice lengths are the unstrained crystal's, and the bare levels the strained film's.", "hse06_gap_eV": 1.13, "r2scan_rvv10_gap_without_spin_orbit_coupling_eV": 0.83, "spin_orbit_coupling_included": true, "bare_ionisation_energy_eV": 4.15, "bare_electron_affinity_eV": 3.02}, "fit": "1 cell of Sr₃As₄(110) on 4 of ZnTe(100), with [001] along [001], in 74.1 Å² and 104 atoms; the film is strained by +4.6% and +1.7% in the plane and −1.6% along its normal", "values": {"valence_offset_eV": -0.48, "conduction_offset_eV": -1.38, "work_of_separation_J_per_m2": 0.79, "shortest_distance_across_A": 2.35, "interface_dipole_eV": -1.51, "alignment": "staggered (type II), with the lower conduction edge in Sr₃As₄ and the higher valence edge in ZnTe"}, "standard_errors": {"work_of_separation_J_per_m2": 0.11, "valence_offset_eV": 0.36, "conduction_offset_eV": 0.36, "interface_dipole_eV": 0.13, "shortest_distance_across_A": 0.02}, "definitions": {"valence_offset_eV": "The film's valence edge less the substrate's.", "conduction_offset_eV": "The film's conduction edge less the substrate's.", "work_of_separation_J_per_m2": "The energy to part the interface into two relaxed slabs, with the film still strained.", "shortest_distance_across_A": "The shortest distance between an atom of the substrate and one of the film.", "interface_dipole_eV": "How far joining raises the film's levels against the substrate's, from where a common vacuum level puts them.", "standard_errors": "Rough allowances for tied endings, a field in a slab, charge in r²SCAN's bands or a semimetal's gap on the k-mesh. They aren't statistical, and leave out the method's own error."}, "search": ["the learned potential PET-MAD, with D3's dispersion, relaxed 32 placings of 2 pairs of endings, and has a work of separation of 0.82 J/m² for this one", "ZnTe(100) is made neutral by a partly filled outer plane, and ends, before relaxing and in 2 cells of its face, in Zn, Te₂ at 1.5 Å", "Sr₃As₄ ends, before relaxing and in one cell of its face, in As, Sr₂ at 0.9 Å, As₃ at 1.8 Å, Sr₂ at 2.8 Å (the cut goes through a plane of As₂, and leaves it partly filled, with As)"], "other_endings": ["in the same DFT with ZnTe ending in Te, Zn₂ at 1.5 Å, which ranks 0.01 J/m² behind: valence offset +0.25 eV, conduction offset −0.66 eV, dipole −1.77 eV and work of separation 1.01 J/m², with a bare ionisation energy of 6.17 eV for ZnTe and As–Zn nearest across (its joined cell's furthest atom, of Zn, moved 1.38 Å; less sure, for a rearranged joined cell)", "another pair of endings ties with the first, in this ranking or in the potential's alone, so its values could have come first"], "bonding": "shortest distance across 2.35 Å (As–Zn, the film's atom first); contacts within 1.17 times their covalent radii and 0.7 Å of both atoms' shortest: As–Zn 2.7 per nm² at 2.35–2.49 Å, Sr–Te 4.1 per nm² at 3.21–3.68 Å", "structure": {"cell_A": [[4.303, 4.303, 0.0], [-8.606, 8.606, 0.0], [0.0, 0.0, 53.76]], "symbols": "Zn Te Te Zn Zn Te Te Zn Zn Te Te Zn Zn Te Te Zn Zn Te Te Zn Zn Te Te Zn Zn Te Te Zn Zn Te Te Zn Zn Te Te Zn Zn Te Te Zn Zn Te Te Zn Zn Te Te Zn As Sr Sr As As As Sr Sr As As As Sr Sr As As Sr Sr As As As Sr Sr As As As Sr Sr As As Sr Sr As As As Sr Sr As As As Sr Sr As As Sr Sr As As As Sr Sr As As As Sr Sr As", "substrate_atoms": 48, "positions_from_the_learned_potential_A": [[-4.31, 4.31, 7.06], [0.0, 6.18, 7.11], [0.0, 2.44, 7.11], [-2.15, 6.45, 8.7], [-2.15, 2.15, 8.7], [-2.16, 4.3, 10.24], [2.17, 4.3, 10.24], [-4.3, 4.3, 11.76], [0.0, 4.3, 11.76], [0.0, 6.45, 13.28], [0.0, 2.15, 13.28], [-2.15, 6.45, 14.8], [-2.15, 2.15, 14.8], [-2.15, 4.3, 16.33], [2.15, 4.3, 16.33], [-4.3, 4.3, 17.85], [0.0, 4.3, 17.85], [-0.03, 6.44, 19.35], [0.05, 2.15, 19.36], [-2.22, 6.43, 20.86], [-2.14, 2.23, 20.82], [-2.38, 4.31, 22.43], [2.47, 4.26, 22.22], [0.08, 4.71, 22.91], [-0.0, 0.01, 7.06], [-4.3, 10.48, 7.11], [-4.3, 6.74, 7.11], [-6.45, 10.76, 8.7], [-6.45, 6.46, 8.7], [-6.47, 8.61, 10.24], [-2.14, 8.61, 10.24], [-8.61, 8.61, 11.76], [-4.3, 8.61, 11.76], [-4.3, 10.76, 13.28], [-4.3, 6.45, 13.28], [2.15, 2.15, 14.8], [-6.45, 6.45, 14.8], [-6.45, 8.61, 16.33], [-2.15, 8.61, 16.33], [-8.61, 8.61, 17.85], [-4.3, 8.61, 17.85], [-4.29, 10.74, 19.36], [-4.36, 6.48, 19.36], [-6.4, 10.58, 20.92], [-6.49, 6.57, 20.95], [-6.55, 8.6, 22.72], [-2.07, 8.64, 22.31], [-4.19, 8.31, 23.75], [-4.49, 6.29, 46.7], [-1.66, 5.19, 45.85], [-6.64, 8.29, 45.73], [-0.36, 2.06, 45.14], [1.44, 6.7, 45.06], [-3.59, 7.72, 44.94], [2.15, 3.89, 43.92], [-0.94, 9.15, 44.05], [-2.51, 6.4, 43.06], [-3.55, 11.43, 43.24], [0.67, 1.06, 43.06], [-1.77, 3.22, 42.18], [-4.94, 8.5, 42.12], [-3.95, 5.46, 41.28], [1.01, 4.81, 41.16], [-4.52, 12.4, 40.29], [-1.25, 7.0, 40.27], [-3.41, 9.4, 39.41], [-5.91, 9.61, 39.36], [1.92, 6.21, 39.34], [-5.01, 6.69, 38.41], [0.36, 3.46, 38.41], [3.13, 4.99, 37.47], [-2.1, 5.76, 37.46], [-2.29, 8.26, 37.41], [-4.69, 10.45, 36.55], [0.69, 7.16, 36.52], [1.72, 4.1, 35.66], [-6.23, 7.75, 35.54], [-3.15, 6.73, 34.67], [0.12, 1.33, 34.64], [-2.05, 3.73, 33.78], [-0.24, 8.24, 33.73], [-5.32, 9.15, 33.71], [0.66, 5.33, 32.78], [-2.58, 10.7, 32.78], [-4.11, 7.93, 31.85], [3.57, 4.39, 31.84], [-0.92, 2.59, 31.78], [-3.33, 4.78, 30.92], [-6.56, 10.1, 30.9], [-5.52, 7.03, 30.03], [-0.63, 6.47, 30.06], [2.48, 5.32, 29.1], [-2.81, 8.62, 28.98], [-5.01, 11.03, 28.21], [1.07, 2.44, 28.0], [0.35, 7.73, 28.16], [-6.45, 8.24, 27.19], [-1.11, 4.73, 27.58], [1.59, 6.6, 26.31], [-3.59, 7.64, 26.05], [-3.92, 10.14, 26.15], [2.23, 3.57, 25.36], [-0.57, 8.74, 25.15], [-0.28, 5.72, 24.98]], "relaxed_positions_A": [[-4.31, 4.31, 7.06], [0.0, 6.18, 7.11], [0.0, 2.44, 7.11], [-2.15, 6.45, 8.7], [-2.15, 2.15, 8.7], [-2.16, 4.3, 10.24], [2.17, 4.3, 10.24], [-4.3, 4.3, 11.76], [0.0, 4.3, 11.76], [0.0, 6.45, 13.28], [0.0, 2.15, 13.28], [-2.15, 6.45, 14.8], [-2.15, 2.15, 14.8], [-2.15, 4.3, 16.33], [2.15, 4.3, 16.33], [-4.3, 4.3, 17.85], [0.0, 4.3, 17.85], [-0.03, 6.44, 19.35], [0.05, 2.15, 19.37], [-2.22, 6.42, 20.85], [-2.14, 2.22, 20.8], [-2.38, 4.29, 22.41], [2.48, 4.27, 22.21], [0.09, 4.72, 22.87], [-0.0, 0.01, 7.06], [-4.3, 10.48, 7.11], [-4.3, 6.74, 7.11], [-6.45, 10.76, 8.7], [-6.45, 6.46, 8.7], [-6.47, 8.61, 10.24], [-2.14, 8.61, 10.24], [-8.61, 8.61, 11.76], [-4.3, 8.61, 11.76], [-4.3, 10.76, 13.28], [-4.3, 6.45, 13.28], [2.15, 2.15, 14.8], [-6.45, 6.45, 14.8], [-6.45, 8.61, 16.33], [-2.15, 8.61, 16.33], [-8.61, 8.61, 17.85], [-4.3, 8.61, 17.85], [-4.29, 10.74, 19.37], [-4.37, 6.48, 19.37], [-6.4, 10.59, 20.93], [-6.5, 6.57, 20.97], [-6.56, 8.62, 22.76], [-2.08, 8.63, 22.32], [-4.19, 8.3, 23.75], [-4.49, 6.3, 46.72], [-1.66, 5.2, 45.88], [-6.63, 8.3, 45.76], [-0.36, 2.07, 45.17], [1.44, 6.71, 45.09], [-3.59, 7.72, 44.96], [2.15, 3.9, 43.95], [-0.94, 9.16, 44.08], [-2.51, 6.41, 43.09], [-3.55, 11.44, 43.26], [0.67, 1.06, 43.08], [-1.77, 3.22, 42.2], [-4.94, 8.5, 42.14], [-3.94, 5.47, 41.31], [1.02, 4.82, 41.19], [-4.52, 12.4, 40.32], [-1.25, 7.01, 40.29], [-3.41, 9.41, 39.44], [-5.9, 9.61, 39.38], [1.92, 6.22, 39.36], [-5.01, 6.7, 38.43], [0.36, 3.47, 38.44], [3.13, 5.0, 37.5], [-2.09, 5.76, 37.49], [-2.29, 8.27, 37.44], [-4.69, 10.46, 36.57], [0.69, 7.17, 36.55], [1.72, 4.1, 35.68], [-6.23, 7.75, 35.57], [-3.15, 6.73, 34.7], [0.12, 1.34, 34.67], [-2.05, 3.74, 33.81], [-0.24, 8.25, 33.76], [-5.32, 9.16, 33.74], [0.66, 5.33, 32.81], [-2.58, 10.71, 32.81], [-4.11, 7.94, 31.88], [3.57, 4.4, 31.86], [-0.92, 2.6, 31.81], [-3.33, 4.79, 30.95], [-6.55, 10.11, 30.92], [-5.52, 7.04, 30.06], [-0.61, 6.46, 30.11], [2.49, 5.34, 29.11], [-2.79, 8.59, 28.99], [-5.01, 11.02, 28.21], [1.07, 2.46, 28.03], [0.34, 7.74, 28.19], [-6.46, 8.26, 27.17], [-1.13, 4.8, 27.56], [1.59, 6.63, 26.33], [-3.59, 7.59, 26.07], [-3.9, 10.08, 26.17], [2.2, 3.58, 25.35], [-0.54, 8.75, 25.13], [-0.24, 5.72, 24.97]], "largest_force_eV_per_A": 0.039}, "notes_on_the_results": {"warnings": ["ZnTe's bare levels, and so the dipole, are those of its partly filled plane, and may be far from a real surface's. So may the line-up, where the crystals hardly bond.", "Sr₃As₄'s bare levels, and so the dipole, are those of its partly filled plane, and may be far from a real surface's. So may the line-up, where the crystals hardly bond.", "Alone, the slab of ZnTe has rearranged, moving an atom of Zn by 1.4 Å, much as in the joined cell. Its bare levels are that slab's, and the work is measured against it."]}, "run_times": ["structure search with the learned potential PET-MAD and D3 (104 atoms): 196 s on 16 vCPUs (AMD EPYC).", "r²SCAN+rVV10 potentials and edges of a bulk crystal in our DFT code, 2 runs (2 to 14 atoms): 4 to 22 s each on 16 vCPUs (AMD EPYC).", "HSE06 band edges of a bulk crystal in our DFT code, 2 runs (2 to 14 atoms): 25 to 26 s each on 16 vCPUs (AMD EPYC, Intel Xeon).", "r²SCAN+rVV10 relaxation of a slab in our DFT code, 5 runs (48 to 104 atoms): 54 to 1,295 s each on 16 vCPUs (AMD EPYC, Intel Xeon).", "r²SCAN+rVV10 single point of a slab in our DFT code, 5 runs (48 to 104 atoms): 53 to 246 s each on 16 vCPUs (Intel Xeon)."]}